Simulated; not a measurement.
{"series": "Bi as a solute at steps", "what_changes": "the surface and its step", "about": "These values are gathered from the members' own records, and the series may have further members that aren't given here. A pair of members is compared in the methods that have both. The methods disagree on it if two put it in opposite orders, each by more than any stated margin, and it's otherwise too close to tell if one is within that margin. Signs are counted likewise. A percentage is null where the mean size is within the margin. Agreement between methods doesn't show that they're right.", "quantities": [{"quantity": "the binding to the step, in eV", "methods_and_checks": [{"for": ["the A step (close-packed, with a square microfacet) on Cu(111)", "the step along [1-11] on Mo(110)"], "about": "Single points in VASP on PBEsol's structures, each stretched to the method's own bulk lattice, at 0 K and with no reconstruction. The method missed our check of whether guests gather at steps: r²SCAN+rVV10 matched 27 of 29 observations on our usual k-mesh, but so does always guessing steps. The cell's size is the largest numerical error that we found. In PBEsol tests of guests on Cu, Mo and Ru, terraces about 1.5 times as wide moved the binding by 0.01 to 0.12 eV, which is 5 to 40% of those over 0.1 eV."}, {"for": ["the B step (close-packed, with a triangular microfacet) on Cu(111)", "the step along [011] on Cu(100)"], "about": "Single points in VASP on PBEsol's structures, each stretched to the method's own bulk lattice, at 0 K and with no reconstruction. The k-mesh is about 1.4 times as dense each way as our usual one. The method missed our check of whether guests gather at steps: r²SCAN+rVV10 matched 27 of 29 observations on our usual k-mesh, but so does always guessing steps. The cell's size is the largest numerical error that we found. In PBEsol tests of guests on Cu, Mo and Ru, terraces about 1.5 times as wide moved the binding by 0.01 to 0.12 eV, which is 5 to 40% of those over 0.1 eV."}], "members": [{"member": "the A step (close-packed, with a square microfacet) on Cu(111)", "r²SCAN+rVV10": 0.49, "PBEsol": 0.47, "RPBE": 0.41}, {"member": "the B step (close-packed, with a triangular microfacet) on Cu(111)", "note": "The binding is unusually sensitive to the k-mesh.", "r²SCAN+rVV10": 0.46, "PBEsol": 0.44, "RPBE": 0.38}, {"member": "the step along [011] on Cu(100)", "note": "The guest that began in the foot moved by 1.3 Å, and so has largely left that site.", "r²SCAN+rVV10": 0.23, "PBEsol": 0.2, "RPBE": 0.19}, {"member": "the step along [1-11] on Mo(110)", "note": "The guest that began in the foot moved by 1.7 Å, and so has largely left that site.", "r²SCAN+rVV10": 0.59, "PBEsol": 0.57, "RPBE": 0.48}], "agreement": {"margin": 0.05, "all methods": {"on_each_member's_sign": {"agree": 4, "disagree": 0}, "on_each_pair's_order": {"agree": 5, "disagree": 0, "too_close_to_tell": 1}}, "PBEsol against r²SCAN+rVV10": {"on_each_member's_sign": {"agree": 4, "disagree": 0}, "on_each_pair's_order": {"agree": 5, "disagree": 0, "too_close_to_tell": 1}, "mean_difference": -0.0225, "mean_absolute_difference_as_percent_of_the_mean_size": 5.1, "mean_absolute_difference_in_changes_between_members_as_percent_of_their_mean_size": 2.7}, "RPBE against r²SCAN+rVV10": {"on_each_member's_sign": {"agree": 4, "disagree": 0}, "on_each_pair's_order": {"agree": 5, "disagree": 0, "too_close_to_tell": 1}, "mean_difference": -0.0775, "mean_absolute_difference_as_percent_of_the_mean_size": 17.5, "mean_absolute_difference_in_changes_between_members_as_percent_of_their_mean_size": 18.9}}}, {"quantity": "the energy in the edge, relative to that in the terrace, in eV", "methods_and_checks": [{"for": ["the A step (close-packed, with a square microfacet) on Cu(111)", "the step along [1-11] on Mo(110)"], "about": "Single points in VASP on PBEsol's structures, each stretched to the method's own bulk lattice, at 0 K and with no reconstruction. The method missed our check of whether guests gather at steps: r²SCAN+rVV10 matched 27 of 29 observations on our usual k-mesh, but so does always guessing steps. The cell's size is the largest numerical error that we found. In PBEsol tests of guests on Cu, Mo and Ru, terraces about 1.5 times as wide moved the binding by 0.01 to 0.12 eV, which is 5 to 40% of those over 0.1 eV."}, {"for": ["the B step (close-packed, with a triangular microfacet) on Cu(111)", "the step along [011] on Cu(100)"], "about": "Single points in VASP on PBEsol's structures, each stretched to the method's own bulk lattice, at 0 K and with no reconstruction. The k-mesh is about 1.4 times as dense each way as our usual one. The method missed our check of whether guests gather at steps: r²SCAN+rVV10 matched 27 of 29 observations on our usual k-mesh, but so does always guessing steps. The cell's size is the largest numerical error that we found. In PBEsol tests of guests on Cu, Mo and Ru, terraces about 1.5 times as wide moved the binding by 0.01 to 0.12 eV, which is 5 to 40% of those over 0.1 eV."}], "members": [{"member": "the A step (close-packed, with a square microfacet) on Cu(111)", "r²SCAN+rVV10": -0.49, "PBEsol": -0.47, "RPBE": -0.41}, {"member": "the B step (close-packed, with a triangular microfacet) on Cu(111)", "note": "The binding is unusually sensitive to the k-mesh.", "r²SCAN+rVV10": -0.46, "PBEsol": -0.44, "RPBE": -0.38}, {"member": "the step along [011] on Cu(100)", "note": "The guest that began in the foot moved by 1.3 Å, and so has largely left that site.", "r²SCAN+rVV10": -0.23, "PBEsol": -0.2, "RPBE": -0.19}, {"member": "the step along [1-11] on Mo(110)", "note": "The guest that began in the foot moved by 1.7 Å, and so has largely left that site.", "r²SCAN+rVV10": -0.62, "PBEsol": -0.56, "RPBE": -0.56}], "agreement": {"margin": 0.05, "all methods": {"on_each_member's_sign": {"agree": 4, "disagree": 0}, "on_each_pair's_order": {"agree": 5, "disagree": 0, "too_close_to_tell": 1}}, "PBEsol against r²SCAN+rVV10": {"on_each_member's_sign": {"agree": 4, "disagree": 0}, "on_each_pair's_order": {"agree": 5, "disagree": 0, "too_close_to_tell": 1}, "mean_difference": 0.0325, "mean_absolute_difference_as_percent_of_the_mean_size": 7.2, "mean_absolute_difference_in_changes_between_members_as_percent_of_their_mean_size": 10.8}, "RPBE against r²SCAN+rVV10": {"on_each_member's_sign": {"agree": 4, "disagree": 0}, "on_each_pair's_order": {"agree": 5, "disagree": 0, "too_close_to_tell": 1}, "mean_difference": 0.065, "mean_absolute_difference_as_percent_of_the_mean_size": 14.4, "mean_absolute_difference_in_changes_between_members_as_percent_of_their_mean_size": 11.7}}}, {"quantity": "the energy in the foot, relative to that in the terrace, in eV", "methods_and_checks": [{"for": ["the A step (close-packed, with a square microfacet) on Cu(111)", "the step along [1-11] on Mo(110)"], "about": "Single points in VASP on PBEsol's structures, each stretched to the method's own bulk lattice, at 0 K and with no reconstruction. The method missed our check of whether guests gather at steps: r²SCAN+rVV10 matched 27 of 29 observations on our usual k-mesh, but so does always guessing steps. The cell's size is the largest numerical error that we found. In PBEsol tests of guests on Cu, Mo and Ru, terraces about 1.5 times as wide moved the binding by 0.01 to 0.12 eV, which is 5 to 40% of those over 0.1 eV."}, {"for": ["the B step (close-packed, with a triangular microfacet) on Cu(111)", "the step along [011] on Cu(100)"], "about": "Single points in VASP on PBEsol's structures, each stretched to the method's own bulk lattice, at 0 K and with no reconstruction. The k-mesh is about 1.4 times as dense each way as our usual one. The method missed our check of whether guests gather at steps: r²SCAN+rVV10 matched 27 of 29 observations on our usual k-mesh, but so does always guessing steps. The cell's size is the largest numerical error that we found. In PBEsol tests of guests on Cu, Mo and Ru, terraces about 1.5 times as wide moved the binding by 0.01 to 0.12 eV, which is 5 to 40% of those over 0.1 eV."}], "members": [{"member": "the A step (close-packed, with a square microfacet) on Cu(111)", "r²SCAN+rVV10": 0.57, "PBEsol": 0.52, "RPBE": 0.46}, {"member": "the B step (close-packed, with a triangular microfacet) on Cu(111)", "note": "The binding is unusually sensitive to the k-mesh.", "r²SCAN+rVV10": 1.58, "PBEsol": 1.42, "RPBE": 1.22}, {"member": "the step along [011] on Cu(100)", "note": "The guest that began in the foot moved by 1.3 Å, and so has largely left that site.", "r²SCAN+rVV10": 0.75, "PBEsol": 0.75, "RPBE": 0.63}, {"member": "the step along [1-11] on Mo(110)", "note": "The guest that began in the foot moved by 1.7 Å, and so has largely left that site.", "r²SCAN+rVV10": 1.45, "PBEsol": 1.4, "RPBE": 1.29}], "agreement": {"margin": 0.05, "all methods": {"on_each_member's_sign": {"agree": 4, "disagree": 0}, "on_each_pair's_order": {"agree": 5, "disagree": 1}}, "PBEsol against r²SCAN+rVV10": {"on_each_member's_sign": {"agree": 4, "disagree": 0}, "on_each_pair's_order": {"agree": 5, "disagree": 0, "too_close_to_tell": 1}, "mean_difference": -0.065, "mean_absolute_difference_as_percent_of_the_mean_size": 6.0, "mean_absolute_difference_in_changes_between_members_as_percent_of_their_mean_size": 12.9}, "RPBE against r²SCAN+rVV10": {"on_each_member's_sign": {"agree": 4, "disagree": 0}, "on_each_pair's_order": {"agree": 5, "disagree": 1}, "mean_difference": -0.188, "mean_absolute_difference_as_percent_of_the_mean_size": 17.2, "mean_absolute_difference_in_changes_between_members_as_percent_of_their_mean_size": 21.2}}}, {"quantity": "the energy added against the step, relative to that in the terrace, in eV", "methods_and_checks": [{"for": ["the A step (close-packed, with a square microfacet) on Cu(111)", "the step along [1-11] on Mo(110)"], "about": "Single points in VASP on PBEsol's structures, each stretched to the method's own bulk lattice, at 0 K and with no reconstruction. The method missed our check of whether guests gather at steps: r²SCAN+rVV10 matched 27 of 29 observations on our usual k-mesh, but so does always guessing steps. The cell's size is the largest numerical error that we found. In PBEsol tests of guests on Cu, Mo and Ru, terraces about 1.5 times as wide moved the binding by 0.01 to 0.12 eV, which is 5 to 40% of those over 0.1 eV."}, {"for": ["the B step (close-packed, with a triangular microfacet) on Cu(111)", "the step along [011] on Cu(100)"], "about": "Single points in VASP on PBEsol's structures, each stretched to the method's own bulk lattice, at 0 K and with no reconstruction. The k-mesh is about 1.4 times as dense each way as our usual one. The method missed our check of whether guests gather at steps: r²SCAN+rVV10 matched 27 of 29 observations on our usual k-mesh, but so does always guessing steps. The cell's size is the largest numerical error that we found. In PBEsol tests of guests on Cu, Mo and Ru, terraces about 1.5 times as wide moved the binding by 0.01 to 0.12 eV, which is 5 to 40% of those over 0.1 eV."}], "members": [{"member": "the A step (close-packed, with a square microfacet) on Cu(111)", "r²SCAN+rVV10": -0.4, "PBEsol": -0.35}, {"member": "the B step (close-packed, with a triangular microfacet) on Cu(111)", "note": "The binding is unusually sensitive to the k-mesh.", "PBEsol": -0.28, "RPBE": -0.23}, {"member": "the step along [011] on Cu(100)", "note": "The guest that began in the foot moved by 1.3 Å, and so has largely left that site.", "r²SCAN+rVV10": -0.12, "PBEsol": -0.07, "RPBE": -0.1}, {"member": "the step along [1-11] on Mo(110)", "note": "The guest that began in the foot moved by 1.7 Å, and so has largely left that site.", "r²SCAN+rVV10": -0.63, "PBEsol": -0.57, "RPBE": -0.6}]}, {"quantity": "the energy added on the terrace, relative to that in the terrace, in eV", "methods_and_checks": [{"for": ["the A step (close-packed, with a square microfacet) on Cu(111)", "the step along [1-11] on Mo(110)"], "about": "Single points in VASP on PBEsol's structures, each stretched to the method's own bulk lattice, at 0 K and with no reconstruction. The method missed our check of whether guests gather at steps: r²SCAN+rVV10 matched 27 of 29 observations on our usual k-mesh, but so does always guessing steps. The cell's size is the largest numerical error that we found. In PBEsol tests of guests on Cu, Mo and Ru, terraces about 1.5 times as wide moved the binding by 0.01 to 0.12 eV, which is 5 to 40% of those over 0.1 eV."}, {"for": ["the B step (close-packed, with a triangular microfacet) on Cu(111)", "the step along [011] on Cu(100)"], "about": "Single points in VASP on PBEsol's structures, each stretched to the method's own bulk lattice, at 0 K and with no reconstruction. The k-mesh is about 1.4 times as dense each way as our usual one. The method missed our check of whether guests gather at steps: r²SCAN+rVV10 matched 27 of 29 observations on our usual k-mesh, but so does always guessing steps. The cell's size is the largest numerical error that we found. In PBEsol tests of guests on Cu, Mo and Ru, terraces about 1.5 times as wide moved the binding by 0.01 to 0.12 eV, which is 5 to 40% of those over 0.1 eV."}], "members": [{"member": "the A step (close-packed, with a square microfacet) on Cu(111)", "r²SCAN+rVV10": 0.35, "PBEsol": 0.41, "RPBE": 0.3}, {"member": "the B step (close-packed, with a triangular microfacet) on Cu(111)", "note": "The binding is unusually sensitive to the k-mesh.", "r²SCAN+rVV10": 0.36, "PBEsol": 0.42, "RPBE": 0.33}, {"member": "the step along [011] on Cu(100)", "note": "The guest that began in the foot moved by 1.3 Å, and so has largely left that site.", "r²SCAN+rVV10": 0.22, "PBEsol": 0.29, "RPBE": 0.15}, {"member": "the step along [1-11] on Mo(110)", "note": "The guest that began in the foot moved by 1.7 Å, and so has largely left that site.", "r²SCAN+rVV10": -0.04, "PBEsol": 0.04, "RPBE": -0.13}], "agreement": {"margin": 0.05, "all methods": {"on_each_member's_sign": {"agree": 3, "disagree": 0, "too_close_to_tell": 1}, "on_each_pair's_order": {"agree": 5, "disagree": 0, "too_close_to_tell": 1}}, "PBEsol against r²SCAN+rVV10": {"on_each_member's_sign": {"agree": 3, "disagree": 0, "too_close_to_tell": 1}, "on_each_pair's_order": {"agree": 5, "disagree": 0, "too_close_to_tell": 1}, "mean_difference": 0.0675, "mean_absolute_difference_as_percent_of_the_mean_size": 27.8, "mean_absolute_difference_in_changes_between_members_as_percent_of_their_mean_size": 5.3}, "RPBE against r²SCAN+rVV10": {"on_each_member's_sign": {"agree": 3, "disagree": 0, "too_close_to_tell": 1}, "on_each_pair's_order": {"agree": 5, "disagree": 0, "too_close_to_tell": 1}, "mean_difference": -0.06, "mean_absolute_difference_as_percent_of_the_mean_size": 24.7, "mean_absolute_difference_in_changes_between_members_as_percent_of_their_mean_size": 15.0}}}]}